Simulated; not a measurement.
{"formula": "Sr3Pd7Al2", "space_group": "R-3m", "property": "plasma frequency and Fermi velocity", "method": {"name": "r²SCAN", "program": "The DFT code and BoltzTraP2 26.3.1", "known_error": "In our tests on 28 metals, its plasma frequencies missed the measured ones by 13% in the median and were mostly too high, most of all in the magnets Fe and FeSn, at 1.7 and 2.6 times the measured."}, "notes": ["BoltzTraP2 interpolated the bands from 1794 irreducible k-points. The sums over the Fermi surface are at 300 K, without spin–orbit coupling. The plasma frequency is Drude's, unscreened. All electrons are taken to have one mean free path λ, which isn't calculated. Correlations that make electrons heavier are left out."], "structure": {"cell": {"a": 5.683, "c": 25.116}, "sites": [["Sr", "3a", 0, 0, 0], ["Sr", "6c", 0, 0, 0.1407], ["Pd", "3b", 0, 0, 0.5], ["Pd", "18h", 0.1653, 0.8347, 0.4087], ["Al", "6c", 0, 0, 0.3323]], "relaxed_in": "r²SCAN", "starting_structure": "a guess, made by putting other elements into another crystal's structure, and relaxing or resizing it with learned potentials"}, "values": {"plasma_frequency_eV": 3.46, "rms_fermi_velocity_1e5_m_per_s": 5.04, "resistivity_times_mean_free_path_1e-16_ohm_m2": 22.1, "lowest_plasma_frequency_eV": 2.91, "highest_plasma_frequency_eV": 4.37, "resistivity_times_mean_free_path_along_best_axis_1e-16_ohm_m2": 14.9, "resistivity_times_mean_free_path_along_worst_axis_1e-16_ohm_m2": 29.1}, "ground_state": {"method": "r²SCAN", "program": "dft", "energy_above_hull_meV_per_atom": 0, "magnetic_order": "none"}, "notes_on_the_results": {"notes": ["The plasma frequency is 2.91 eV in the ab plane and 4.37 along c, with a root mean square of 3.46. On their own k-mesh, these sums have 0.35 states per eV and atom at the Fermi level.", "The resistivity times λ is 29.1 × 10⁻¹⁶ Ω m² in the ab plane and 14.9 along c, with a harmonic mean of 22.1."]}, "run_times": {"this_property": ["r²SCAN single point with band energies (12 atoms, 196 k-points, bands at 40 k-points): 20 s on 4 vCPUs (AMD EPYC).", "r²SCAN single point with band energies, 7 runs (12 atoms, 196 k-points): from 14 s (bands at 132 k-points) to 33 s (bands at 897 k-points) on 16 vCPUs (AMD EPYC), summing to 3.0 min.", "BoltzTraP2, band interpolation and Boltzmann transport, 4 runs (12 atoms, 4 bands): from 4 s (40 irreducible k-points) to 25 s (1,794 irreducible k-points) on 4 vCPUs (AMD EPYC), summing to 41 s.", "Together these used 52 vCPU-minutes."]}}